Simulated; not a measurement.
{"formula": "GdB12H12", "space_group": "Cc", "property": "phonon spectrum", "method": {"name": "harmonic phonons by finite displacements in r²SCAN", "program": "Our DFT code for the forces and phonopy 4.13 for the interpolation, with our own scripts for the force constants and sums", "known_error": "In our tests of r²SCAN, 11 of 136 crystals with a measured structure had an imaginary mode, and in 7 crystals whose lowest mode was at 20i to 73i cm⁻¹, VASP's lay within 9 cm⁻¹ of it."}, "notes": ["The force constants are from frozen waves at 6 distinct wavevectors, on a superlattice that is at least 13 Å across.", "The electrons are smeared by 0.15 eV, which weakens any anomaly that comes from the Fermi surface.", "The zone's boundary is listed only where a wave doubles the cell.", "The k-points can move a metal's low modes far: in our tests a denser mesh raised one by half in one metal, and made a large imaginary one real in another.", "The dispersion's lines are in the reciprocal axes of the conventional cell, and run from Γ up to the wave that doubles the primitive cell. A point with * is interpolated, which is least sure for the lowest branches, and can make a real mode imaginary. Only the lowest and the highest modes are listed, and … stands for the rest.", "A negative frequency is an imaginary one.", "Wavevectors q are in the reciprocal axes of the conventional cell. After ≡ comes the shortest equivalent one.", "The remaining notes are on the crystal's structure and ground state.", "r²SCAN can choose the wrong magnetic order in a metal."], "caution": "Some of these results are doubtful; see the notes after them.", "values": {"has_imaginary_modes": true, "most_imaginary_frequency_cm-1": -339, "most_imaginary_at": "q = (1/2, 1/2, 0)", "highest_frequency_cm-1": 2674, "optical_frequencies_at_gamma_cm-1": [12, 45, 53, 75, 80, 84, 97, 115, 119, 137, 138, 162, 172, 184, 199, 527, 532, 534, 538, 538, 544, 548, 550, 550, 560, 579, 580, 581, 583, 589, 589, 590, 591, 593, 597, 660, 663, 664, 672, 673, 677, 682, 701, 704, 709, 724, 726, 731, 739, 743, 745, 747, 751, 754, 755, 757, 758, 759, 766, 766, 771, 774, 777, 781, 782, 788, 791, 796, 800, 800, 806, 811, 814, 821, 822, 847, 850, 863, 865, 866, 870, 879, 890, 895, 899, 913, 917, 919, 921, 925, 931, 939, 939, 943, 944, 948, 948, 952, 952, 957, 961, 963, 967, 975, 976, 982, 982, 988, 988, 1007, 1009, 1020, 1024, 1032, 1034, 1039, 1040, 1073, 1076, 1084, 1089, 1103, 1108, 2466, 2468, 2500, 2500, 2507, 2508, 2514, 2515, 2528, 2529, 2533, 2533, 2540, 2541, 2550, 2550, 2580, 2580, 2616, 2616, 2656, 2661, 2665, 2667], "frequencies_at_zone_boundary_cm-1": {"q = (1/2, 1/2, 0)": [-339, -241, 39, 48, 55, 64, 72, 78, 92, 109, 117, 121, 135, 142, 151, 162, 163, 177, 471, 503, 535, 536, 538, 543, 547, 551, 552, 555, 561, 563, 583, 584, 587, 588, 588, 589, 590, 593, 635, 646, 658, 658, 671, 672, 678, 681, 682, 692, 716, 725, 731, 733, 739, 744, 746, 748, 751, 754, 756, 759, 763, 764, 768, 771, 775, 777, 779, 780, 782, 789, 795, 795, 801, 805, 809, 811, 820, 822, 839, 844, 858, 860, 867, 869, 883, 887, 897, 902, 913, 916, 919, 920, 924, 930, 932, 937, 940, 941, 944, 946, 947, 950, 952, 957, 962, 963, 971, 976, 983, 988, 989, 992, 1007, 1009, 1020, 1023, 1032, 1033, 1035, 1040, 1072, 1077, 1087, 1089, 1106, 1108, 2463, 2464, 2500, 2501, 2508, 2508, 2514, 2515, 2527, 2530, 2534, 2534, 2540, 2541, 2550, 2551, 2578, 2580, 2614, 2616, 2620, 2626, 2669, 2670], "q = (1/2, 1/2, 1/2)": [-309, -273, 41, 46, 57, 59, 71, 76, 97, 101, 111, 125, 131, 134, 155, 168, 171, 172, 480, 494, 534, 535, 538, 546, 548, 549, 552, 554, 557, 564, 583, 583, 586, 587, 588, 589, 590, 594, 624, 653, 658, 660, 670, 674, 679, 684, 686, 689, 719, 724, 728, 731, 739, 744, 746, 748, 750, 754, 756, 758, 763, 764, 770, 771, 772, 777, 778, 780, 783, 791, 793, 795, 800, 807, 810, 811, 820, 822, 839, 845, 858, 862, 865, 869, 882, 886, 896, 905, 912, 915, 919, 922, 924, 926, 934, 938, 940, 942, 944, 944, 948, 952, 952, 957, 962, 963, 970, 975, 983, 988, 989, 992, 1006, 1009, 1019, 1024, 1032, 1033, 1036, 1040, 1072, 1077, 1088, 1088, 1106, 1108, 2463, 2464, 2499, 2501, 2508, 2508, 2514, 2515, 2528, 2529, 2534, 2534, 2541, 2541, 2550, 2551, 2578, 2579, 2616, 2616, 2620, 2624, 2669, 2670], "q = (1, 0, 0) ≡ (0, 1, 0)": [-64, 24, 46, 51, 57, 71, 84, 89, 99, 109, 115, 124, 137, 139, 142, 155, 165, 174, 522, 525, 539, 543, 544, 548, 549, 551, 555, 556, 576, 579, 581, 585, 586, 586, 588, 588, 592, 594, 652, 658, 661, 665, 666, 670, 673, 687, 717, 724, 728, 731, 736, 737, 742, 744, 747, 750, 750, 752, 754, 758, 759, 764, 769, 770, 771, 775, 777, 782, 788, 788, 790, 796, 802, 802, 809, 810, 820, 822, 854, 856, 858, 861, 866, 869, 870, 873, 894, 897, 914, 918, 919, 920, 924, 928, 935, 937, 941, 941, 946, 946, 949, 951, 953, 953, 961, 967, 980, 980, 985, 986, 988, 994, 1008, 1009, 1020, 1023, 1030, 1033, 1036, 1038, 1077, 1078, 1089, 1089, 1107, 1107, 2465, 2466, 2500, 2500, 2508, 2508, 2515, 2516, 2529, 2530, 2534, 2534, 2540, 2540, 2550, 2551, 2577, 2578, 2616, 2616, 2648, 2656, 2665, 2666], "q = (1, 0, 1/2) ≡ (0, 1, 1/2)": [-28, -28, 50, 50, 60, 60, 88, 88, 102, 102, 123, 123, 139, 139, 146, 146, 172, 172, 522, 522, 542, 542, 545, 545, 548, 548, 558, 558, 577, 577, 583, 583, 586, 586, 587, 587, 593, 593, 657, 657, 662, 662, 668, 668, 681, 681, 721, 721, 724, 724, 736, 736, 746, 746, 748, 748, 752, 752, 758, 758, 761, 761, 769, 769, 774, 774, 781, 781, 787, 787, 792, 792, 801, 801, 809, 809, 821, 821, 855, 855, 860, 860, 866, 866, 873, 873, 895, 895, 917, 917, 919, 919, 926, 926, 938, 938, 939, 939, 946, 946, 949, 949, 953, 953, 964, 964, 980, 980, 986, 986, 991, 991, 1008, 1008, 1021, 1021, 1031, 1031, 1037, 1037, 1078, 1078, 1089, 1089, 1107, 1107, 2465, 2465, 2500, 2500, 2508, 2508, 2515, 2515, 2530, 2530, 2534, 2534, 2540, 2540, 2551, 2551, 2578, 2578, 2616, 2616, 2652, 2652, 2665, 2665], "q = (0, 0, 1/2)": [32, 32, 36, 36, 59, 59, 75, 75, 99, 99, 120, 120, 146, 146, 163, 163, 180, 180, 531, 531, 538, 538, 541, 541, 550, 550, 552, 552, 580, 580, 584, 584, 587, 587, 589, 589, 596, 596, 662, 662, 669, 669, 675, 675, 690, 690, 712, 712, 717, 717, 733, 733, 745, 745, 752, 752, 754, 754, 757, 757, 765, 765, 773, 773, 775, 775, 782, 782, 790, 790, 795, 795, 803, 803, 812, 812, 821, 821, 848, 848, 865, 865, 868, 868, 884, 884, 896, 896, 916, 916, 920, 920, 929, 929, 939, 939, 943, 943, 949, 949, 952, 952, 960, 960, 964, 964, 976, 976, 982, 982, 987, 987, 1008, 1008, 1022, 1022, 1033, 1033, 1039, 1039, 1075, 1075, 1086, 1086, 1106, 1106, 2466, 2466, 2500, 2500, 2508, 2508, 2514, 2514, 2529, 2529, 2533, 2533, 2541, 2541, 2550, 2550, 2580, 2580, 2616, 2616, 2660, 2660, 2666, 2666]}, "dispersion_cm-1": {"(ζ, 0, 0)": {"ζ = 0": [0, 0, 0, 12, 45, 53, 75, 80, 84, 97, 115, 119, 137, 138, 162, 172, 184, "…", 2616, 2656, 2661, 2665, 2667], "ζ = 1/2*": [-311, -265, 32, 46, 55, 66, 69, 80, 102, 104, 114, 117, 133, 139, 155, "…", 2616, 2622, 2623, 2669, 2670], "ζ = 1": [-64, 23, 46, 51, 57, 71, 84, 89, 99, 109, 115, 124, 137, 139, 142, "…", 2616, 2648, 2656, 2665, 2666]}, "(0, ζ, 0)": {"ζ = 0": [0, 0, 0, 12, 45, 53, 75, 80, 84, 97, 115, 119, 137, 138, 162, 172, 184, "…", 2616, 2656, 2661, 2665, 2667], "ζ = 1/2*": [-76, 22, 31, 44, 54, 74, 79, 86, 94, 105, 116, 126, 134, 135, 149, "…", 2616, 2616, 2650, 2660, 2665, 2667], "ζ = 7/12*": [-76, 20, 34, 45, 56, 75, 79, 87, 96, 109, 117, 127, 134, 135, 146, "…", 2616, 2649, 2659, 2665, 2667], "ζ = 1": [-64, 23, 46, 51, 57, 71, 84, 89, 99, 109, 115, 124, 137, 139, 142, "…", 2616, 2648, 2656, 2665, 2666]}, "(0, 0, ζ)": {"ζ = 0": [0, 0, 0, 12, 45, 53, 75, 80, 84, 97, 115, 119, 137, 138, 162, 172, 184, "…", 2616, 2656, 2661, 2665, 2667], "ζ = 1/24*": [-2, 3, 7, 15, 44, 53, 75, 80, 84, 97, 115, 119, 137, 137, 162, "…", 2616, 2656, 2661, 2665, 2667], "ζ = 1/4*": [19, 20, 35, 37, 43, 59, 75, 79, 89, 98, 118, 120, 136, 141, 167, "…", 2616, 2616, 2657, 2661, 2666, 2667], "ζ = 1/2": [32, 32, 36, 36, 59, 59, 75, 75, 99, 99, 120, 120, 146, 146, 163, 163, 180, 180, 531, 531, 538, 538, 541, 541, 550, 550, 552, 552, 580, 580, "…", 2550, 2550, 2580, 2580, 2616, 2616, 2660, 2660, 2666, 2666]}}, "density_of_states": {"bin_width_cm-1": 200, "percent_of_modes": [11, 0, 13, 23, 27, 9, 0, 0, 0, 0, 0, 0, 12, 4], "percent_imaginary": 1.2}, "mean_frequency_cm-1": null, "zero_point_energy_meV_per_atom": null, "vibrational_entropy_J_per_K_mol_atoms": null, "isochoric_heat_capacity_J_per_K_mol_atoms": null}, "structure": {"cell": {"a": 7.071, "b": 11.736, "c": 11.045, "beta": 91.98}, "sites": [["Gd", "4a", 0, 0.1676, 0], ["B", "4a", 0.0313, 0.0891, 0.4935], ["B", "4a", 0.0523, 0.0344, 0.3459], ["B", "4a", 0.0968, 0.2353, 0.4929], ["B", "4a", 0.1338, 0.145, 0.2535], ["B", "4a", 0.1631, 0.2684, 0.3437], ["B", "4a", 0.2221, 0.1345, 0.4055], ["B", "4a", 0.2678, 0.2904, 0.8367], ["B", "4a", 0.3261, 0.4277, 0.898], ["B", "4a", 0.3528, 0.3038, 0.9867], ["B", "4a", 0.389, 0.3911, 0.749], ["B", "4a", 0.4357, 0.19, 0.896], ["B", "4a", 0.4594, 0.2455, 0.7478], ["H", "4a", 0.0608, 0.0313, 0.5815], ["H", "4a", 0.0934, 0.0625, 0.8239], ["H", "4a", 0.1071, 0.2643, 0.8094], ["H", "4a", 0.1588, 0.2798, 0.5821], ["H", "4a", 0.2075, 0.4963, 0.9193], ["H", "4a", 0.2329, 0.1247, 0.1693], ["H", "4a", 0.2546, 0.2903, 0.0723], ["H", "4a", 0.2829, 0.3371, 0.3201], ["H", "4a", 0.315, 0.4357, 0.6616], ["H", "4a", 0.3828, 0.1094, 0.4315], ["H", "4a", 0.4017, 0.0926, 0.9132], ["H", "4a", 0.434, 0.1869, 0.6594]], "relaxed_in": "r²SCAN", "starting_structure": "a guess, made by putting other elements into another crystal's structure, and relaxing or resizing it with learned potentials"}, "ground_state": {"method": "r²SCAN", "program": "our DFT code", "energy_above_hull_meV_per_atom": 0, "magnetic_order": "ferromagnetic"}, "notes_on_the_results": {"notes": ["The imaginary modes weren't calculated again with more k-points, although too few can make one where the bands are steep.", "There are imaginary modes at 4 of the 6 wavevectors that were calculated. The lowest calculated mode is 339i cm⁻¹ at q = (1/2, 1/2, 0). It has 62% of its kinetic energy on B and 34% on H. H moves furthest. So in r²SCAN the crystal would distort at 0 K, but that functional can invent such a mode in a magnetic metal. In our test it gave a stable ferromagnet (hcp Co) a mode of about 250i cm⁻¹ in two codes, where PBEsol has a real one at 266 cm⁻¹.", "The sums over the modes don't count as values, since they need every mode to be real. With every imaginary mode, which is 1.2% of all, taken as a real one of the same size, the sums over the zone give a mean frequency of 1004 cm⁻¹, a zero-point energy of 186.8 meV per atom, and at 298 K an entropy of 7.5 and a heat capacity of 9.0 J/(K·mol of atoms). The lowest gap in the spectrum runs from 199 to 471 cm⁻¹.", "The forces are those of its calculated ferromagnetic order at 0 K.", "The remaining notes are on the crystal's structure and ground state.", "The crystal's relaxation began in space group P31c with 50 atoms in the primitive cell, and didn't keep that symmetry.", "The ground state's Fermi level lies about 0.2 eV above a gap of about 5.0 eV, with 2 electrons between them for every 50 atoms. A functional without exact exchange, or a high symmetry, can spread out a carrier that the real crystal traps."]}, "run_times": {"this_property": ["Our DFT code, r²SCAN single point, 679 runs (spin-polarised): from 74 s (50 atoms, 128 k-points) to 21 min (100 atoms, 64 k-points) on 16 vCPUs (Intel Xeon), summing to 64 h.", "phonopy, phonon spectrum and thermal properties from given force constants (50 atoms): 7 s on 4 vCPUs (AMD EPYC).", "phonopy, phonon density of states from given force constants (50 atoms): 3 s on 4 vCPUs (AMD EPYC).", "phonopy, phonon dispersion from given force constants (50 atoms): 2 s on 4 vCPUs (AMD EPYC).", "Together these used 1026 vCPU-hours."]}}